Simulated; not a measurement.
{"formula": "Mg3Ta2O8", "space_group": "C2/c", "property": "infrared spectrum", "method": {"name": "r²SCAN, from the harmonic vibrations at Γ and the Born charges", "program": "dft", "known_error": "In our tests of r²SCAN on 200 measured infrared and Raman lines of 41 crystals, half of the frequencies were within 1.6% and nine in ten within 7%, soft ones worst, but no intensity was compared with a measurement."}, "notes": ["By symmetry, the optical modes are 19Ag + 20Bg, seen in Raman spectra alone; and 18Au + 18Bu, seen in infrared spectra alone.", "Only a few kinds of bond are examined in naming a mode's motion, so it may also stretch others.", "The lines are at their harmonic, transverse frequencies. Stability away from Γ wasn't calculated. Intensities are areas, averaged over directions and for a mole of the formula as it's written. A relative one has the largest as 100, and is null where symmetry forbids the line. Brackets give the direction of the field that is absorbed. Only the main shares of the kinetic energy are given.", "The values leave out spin–orbit coupling.", "The remaining notes are on the crystal's structure and ground state.", "In a wide-gap oxide of Ti, V, Nb, Ta, Mo or W, the gap in r²SCAN is typically 0 to 15% below the measured edge of absorption, by our tests."], "caution": "Some of these results are doubtful; see the notes after them.", "structure": {"cell": {"a": 8.895, "b": 8.407, "c": 9.479, "beta": 115.39}, "sites": [["Mg", "4e", 0, 0.2439, 0.25], ["Mg", "8f", 0.1576, 0.4708, 0.9941], ["Ta", "8f", 0.0821, 0.1421, 0.6271], ["O", "8f", 0.0358, 0.1002, 0.105], ["O", "8f", 0.0579, 0.3624, 0.582], ["O", "8f", 0.1488, 0.1423, 0.8548], ["O", "8f", 0.1966, 0.383, 0.3506]], "relaxed_in": "r²SCAN", "starting_structure": "a guess, made by putting other elements into another crystal's structure, and relaxing or resizing it with learned potentials"}, "values": {"infrared_active_lines": 36, "strongest_line_cm-1": 438, "its_intensity_km_per_mol": 1115, "total_intensity_km_per_mol": 11188, "highest_polar_longitudinal_frequency_cm-1": 841, "lines": [{"frequency_cm-1": 74, "symmetry": "Bu (⊥ b)", "relative_intensity": 0, "raman_active": false, "kinetic_energy": "Ta 70%, O 17%"}, {"frequency_cm-1": 83, "symmetry": "Bg", "relative_intensity": null, "raman_active": true, "kinetic_energy": "Ta 61%, O 22%, Mg 17%"}, {"frequency_cm-1": 85, "symmetry": "Au (∥ b)", "relative_intensity": 0, "raman_active": false, "kinetic_energy": "Ta 73%"}, {"frequency_cm-1": 92, "symmetry": "Ag", "relative_intensity": null, "raman_active": true, "kinetic_energy": "Ta 55%, O 31%"}, {"frequency_cm-1": 109, "symmetry": "Bg", "relative_intensity": null, "raman_active": true, "kinetic_energy": "Ta 81%"}, {"frequency_cm-1": 120, "symmetry": "Ag", "relative_intensity": null, "raman_active": true, "kinetic_energy": "O 45%, Ta 37%, Mg 18%"}, {"frequency_cm-1": 126, "symmetry": "Bg", "relative_intensity": null, "raman_active": true, "kinetic_energy": "O 52%, Mg 27%, Ta 21%"}, {"frequency_cm-1": 134, "symmetry": "Au (∥ b)", "relative_intensity": 0, "raman_active": false, "kinetic_energy": "O 43%, Mg 32%, Ta 26%"}, {"frequency_cm-1": 138, "symmetry": "Bu (⊥ b)", "relative_intensity": 4, "raman_active": false, "kinetic_energy": "O 69%, Mg 24%"}, {"frequency_cm-1": 141, "symmetry": "Ag", "relative_intensity": null, "raman_active": true, "kinetic_energy": "Ta 66%, O 21%"}, {"frequency_cm-1": 155, "symmetry": "Bg", "relative_intensity": null, "raman_active": true, "kinetic_energy": "Mg 42%, O 29%, Ta 29%"}, {"frequency_cm-1": 157, "symmetry": "Au (∥ b)", "relative_intensity": 2, "raman_active": false, "kinetic_energy": "Ta 44%, O 39%, Mg 17%"}, {"frequency_cm-1": 170, "symmetry": "Bu (⊥ b)", "relative_intensity": 11, "raman_active": false, "kinetic_energy": "O 46%, Mg 42%"}, {"frequency_cm-1": 174, "symmetry": "Bg", "relative_intensity": null, "raman_active": true, "kinetic_energy": "Ta 49%, O 37%"}, {"frequency_cm-1": 187, "symmetry": "Ag", "relative_intensity": null, "raman_active": true, "kinetic_energy": "Ta 68%, O 18%"}, {"frequency_cm-1": 189, "symmetry": "Au (∥ b)", "relative_intensity": 10, "raman_active": false, "kinetic_energy": "Mg 48%, O 41%"}, {"frequency_cm-1": 197, "symmetry": "Ag", "relative_intensity": null, "raman_active": true, "kinetic_energy": "Mg 43%, O 42%"}, {"frequency_cm-1": 203, "symmetry": "Bg", "relative_intensity": null, "raman_active": true, "kinetic_energy": "O 57%, Mg 37%"}, {"frequency_cm-1": 219, "symmetry": "Bu (⊥ b)", "relative_intensity": 15, "raman_active": false, "kinetic_energy": "O 62%, Mg 37%"}, {"frequency_cm-1": 237, "symmetry": "Ag", "relative_intensity": null, "raman_active": true, "kinetic_energy": "O 82%, Mg 16%"}, {"frequency_cm-1": 237, "symmetry": "Au (∥ b)", "relative_intensity": 25, "raman_active": false, "kinetic_energy": "O 81%"}, {"frequency_cm-1": 239, "symmetry": "Bg", "relative_intensity": null, "raman_active": true, "kinetic_energy": "O 77%, Mg 21%"}, {"frequency_cm-1": 266, "symmetry": "Bu (⊥ b)", "relative_intensity": 52, "raman_active": false, "kinetic_energy": "O 54%, Mg 36%"}, {"frequency_cm-1": 269, "symmetry": "Ag", "relative_intensity": null, "raman_active": true, "kinetic_energy": "O 63%, Mg 21%, Ta 16%"}, {"frequency_cm-1": 274, "symmetry": "Bg", "relative_intensity": null, "raman_active": true, "kinetic_energy": "O 66%, Mg 22%"}, {"frequency_cm-1": 289, "symmetry": "Au (∥ b)", "relative_intensity": 3, "raman_active": false, "kinetic_energy": "O 49%, Ta 28%, Mg 23%"}, {"frequency_cm-1": 293, "symmetry": "Bu (⊥ b)", "relative_intensity": 20, "raman_active": false, "kinetic_energy": "O 60%, Mg 23%, Ta 17%"}, {"frequency_cm-1": 296, "symmetry": "Ag", "relative_intensity": null, "raman_active": true, "kinetic_energy": "O 68%, Mg 18%"}, {"frequency_cm-1": 302, "symmetry": "Au (∥ b)", "relative_intensity": 29, "raman_active": false, "kinetic_energy": "O 80%"}, {"frequency_cm-1": 323, "symmetry": "Bu (⊥ b)", "relative_intensity": 71, "raman_active": false, "kinetic_energy": "O 53%, Mg 35%"}, {"frequency_cm-1": 330, "symmetry": "Bu (⊥ b)", "relative_intensity": 7, "raman_active": false, "kinetic_energy": "O 57%, Mg 31%"}, {"frequency_cm-1": 330, "symmetry": "Au (∥ b)", "relative_intensity": 13, "raman_active": false, "kinetic_energy": "O 55%, Mg 34%"}, {"frequency_cm-1": 335, "symmetry": "Bg", "relative_intensity": null, "raman_active": true, "kinetic_energy": "O 62%, Mg 33%"}, {"frequency_cm-1": 353, "symmetry": "Bu (⊥ b)", "relative_intensity": 19, "raman_active": false, "kinetic_energy": "Mg 71%, O 23%"}, {"frequency_cm-1": 365, "symmetry": "Ag", "relative_intensity": null, "raman_active": true, "kinetic_energy": "Mg 68%, O 27%"}, {"frequency_cm-1": 375, "symmetry": "Au (∥ b)", "relative_intensity": 0, "raman_active": false, "kinetic_energy": "Mg 63%, O 31%"}, {"frequency_cm-1": 376, "symmetry": "Bg", "relative_intensity": null, "raman_active": true, "kinetic_energy": "Mg 66%, O 33%"}, {"frequency_cm-1": 389, "symmetry": "Bu (⊥ b)", "relative_intensity": 7, "raman_active": false, "kinetic_energy": "Mg 53%, O 45%"}, {"frequency_cm-1": 397, "symmetry": "Ag", "relative_intensity": null, "raman_active": true, "kinetic_energy": "O 60%, Mg 31%"}, {"frequency_cm-1": 397, "symmetry": "Bg", "relative_intensity": null, "raman_active": true, "kinetic_energy": "Mg 55%, O 40%"}, {"frequency_cm-1": 416, "symmetry": "Ag", "relative_intensity": null, "raman_active": true, "kinetic_energy": "Mg 66%, O 32%", "motion": "stretches Mg–O"}, {"frequency_cm-1": 422, "symmetry": "Bg", "relative_intensity": null, "raman_active": true, "kinetic_energy": "Mg 72%, O 21%", "motion": "stretches Mg–O"}, {"frequency_cm-1": 432, "symmetry": "Au (∥ b)", "relative_intensity": 2, "raman_active": false, "kinetic_energy": "O 58%, Mg 38%"}, {"frequency_cm-1": 438, "symmetry": "Bu (⊥ b)", "relative_intensity": 100, "raman_active": false, "kinetic_energy": "O 80%, Mg 17%", "motion": "stretches Ta–O"}, {"frequency_cm-1": 454, "symmetry": "Ag", "relative_intensity": null, "raman_active": true, "kinetic_energy": "O 89%"}, {"frequency_cm-1": 458, "symmetry": "Bg", "relative_intensity": null, "raman_active": true, "kinetic_energy": "O 88%", "motion": "stretches Ta–O"}, {"frequency_cm-1": 498, "symmetry": "Au (∥ b)", "relative_intensity": 5, "raman_active": false, "kinetic_energy": "O 65%, Mg 34%", "motion": "stretches Mg–O"}, {"frequency_cm-1": 499, "symmetry": "Bu (⊥ b)", "relative_intensity": 95, "raman_active": false, "kinetic_energy": "O 59%, Mg 38%", "motion": "stretches Mg–O"}, {"frequency_cm-1": 504, "symmetry": "Au (∥ b)", "relative_intensity": 52, "raman_active": false, "kinetic_energy": "O 79%, Mg 20%", "motion": "stretches Mg–O and Ta–O"}, {"frequency_cm-1": 505, "symmetry": "Bg", "relative_intensity": null, "raman_active": true, "kinetic_energy": "O 91%", "motion": "stretches Ta–O"}, {"frequency_cm-1": 510, "symmetry": "Ag", "relative_intensity": null, "raman_active": true, "kinetic_energy": "O 62%, Mg 37%", "motion": "stretches Mg–O"}, {"frequency_cm-1": 518, "symmetry": "Bg", "relative_intensity": null, "raman_active": true, "kinetic_energy": "O 66%, Mg 33%", "motion": "stretches Mg–O"}, {"frequency_cm-1": 526, "symmetry": "Ag", "relative_intensity": null, "raman_active": true, "kinetic_energy": "O 83%, Mg 16%", "motion": "stretches Mg–O and Ta–O"}, {"frequency_cm-1": 530, "symmetry": "Bu (⊥ b)", "relative_intensity": 50, "raman_active": false, "kinetic_energy": "O 79%, Mg 18%", "motion": "stretches Mg–O"}, {"frequency_cm-1": 530, "symmetry": "Au (∥ b)", "relative_intensity": 79, "raman_active": false, "kinetic_energy": "O 81%, Mg 17%", "motion": "stretches Mg–O"}, {"frequency_cm-1": 536, "symmetry": "Bg", "relative_intensity": null, "raman_active": true, "kinetic_energy": "O 72%, Mg 27%", "motion": "stretches Mg–O"}, {"frequency_cm-1": 538, "symmetry": "Bu (⊥ b)", "relative_intensity": 28, "raman_active": false, "kinetic_energy": "O 83%, Mg 16%", "motion": "stretches Mg–O"}, {"frequency_cm-1": 541, "symmetry": "Bu (⊥ b)", "relative_intensity": 48, "raman_active": false, "kinetic_energy": "O 88%", "motion": "stretches Mg–O and Ta–O"}, {"frequency_cm-1": 541, "symmetry": "Au (∥ b)", "relative_intensity": 37, "raman_active": false, "kinetic_energy": "O 90%", "motion": "stretches Ta–O and Mg–O"}, {"frequency_cm-1": 549, "symmetry": "Ag", "relative_intensity": null, "raman_active": true, "kinetic_energy": "O 95%", "motion": "stretches Ta–O"}, {"frequency_cm-1": 600, "symmetry": "Bu (⊥ b)", "relative_intensity": 37, "raman_active": false, "kinetic_energy": "O 89%", "motion": "stretches Ta–O and Mg–O"}, {"frequency_cm-1": 608, "symmetry": "Au (∥ b)", "relative_intensity": 13, "raman_active": false, "kinetic_energy": "O 92%", "motion": "stretches Ta–O and Mg–O"}, {"frequency_cm-1": 640, "symmetry": "Bg", "relative_intensity": null, "raman_active": true, "kinetic_energy": "O 93%", "motion": "stretches Ta–O and Mg–O"}, {"frequency_cm-1": 663, "symmetry": "Au (∥ b)", "relative_intensity": 57, "raman_active": false, "kinetic_energy": "O 93%", "motion": "stretches Ta–O and Mg–O"}, {"frequency_cm-1": 670, "symmetry": "Bg", "relative_intensity": null, "raman_active": true, "kinetic_energy": "O 93%", "motion": "stretches Ta–O and Mg–O"}, {"frequency_cm-1": 673, "symmetry": "Bu (⊥ b)", "relative_intensity": 79, "raman_active": false, "kinetic_energy": "O 93%", "motion": "stretches Ta–O"}, {"frequency_cm-1": 679, "symmetry": "Ag", "relative_intensity": null, "raman_active": true, "kinetic_energy": "O 94%", "motion": "stretches Ta–O and Mg–O"}, {"frequency_cm-1": 685, "symmetry": "Ag", "relative_intensity": null, "raman_active": true, "kinetic_energy": "O 95%", "motion": "stretches Ta–O and Mg–O"}, {"frequency_cm-1": 710, "symmetry": "Ag", "relative_intensity": null, "raman_active": true, "kinetic_energy": "O 96%", "motion": "stretches Ta–O and Mg–O"}, {"frequency_cm-1": 713, "symmetry": "Au (∥ b)", "relative_intensity": 9, "raman_active": false, "kinetic_energy": "O 92%", "motion": "stretches Ta–O"}, {"frequency_cm-1": 737, "symmetry": "Bg", "relative_intensity": null, "raman_active": true, "kinetic_energy": "O 92%", "motion": "stretches Ta–O"}, {"frequency_cm-1": 787, "symmetry": "Bu (⊥ b)", "relative_intensity": 14, "raman_active": false, "kinetic_energy": "O 99%", "motion": "stretches Ta–O"}, {"frequency_cm-1": 808, "symmetry": "Au (∥ b)", "relative_intensity": 8, "raman_active": false, "kinetic_energy": "O 96%", "motion": "stretches Ta–O"}, {"frequency_cm-1": 828, "symmetry": "Bg", "relative_intensity": null, "raman_active": true, "kinetic_energy": "O 97%", "motion": "stretches Ta–O"}, {"frequency_cm-1": 838, "symmetry": "Ag", "relative_intensity": null, "raman_active": true, "kinetic_energy": "O 97%", "motion": "stretches Ta–O"}]}, "ground_state": {"method": "r²SCAN", "program": "dft", "energy_above_hull_meV_per_atom": 57, "magnetic_order": "none"}, "notes_on_the_results": {"notes": ["The second strongest line, at 499 cm⁻¹, is 95% as strong as the strongest, so a small error could make them change places.", "The Born charges, as means over directions and each element's atoms, are 2.24 for Mg, 5.34 for Ta and −2.18 for O. A line's dipole needn't follow from the mean Born charges, since their principal values run from −3.73 to −1.14 for O."]}, "run_times": {"this_property": ["r²SCAN DFPT Γ-point phonons, permittivity and Born charges with their ground state (26 atoms, 32 k-points, further k-points of its own for the field's response): 58 s on 16 vCPUs (AMD EPYC)."]}}